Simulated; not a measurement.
{"material": "P6₃/mmc MoTe₂(0001) on P-4m2 CdZnTe₂(112) [zincblende (110)]", "family": "junctions of semiconductors and insulators", "design": {"substrate": "CdZnTe2", "film": "MoTe2", "fit": 1}, "method": "One abrupt interface between two stoichiometric slabs in vacuum, at 0 K, with the film strained to the substrate. Indices are on the axes of each space group's standard setting. Each crystal was relaxed beforehand in r²SCAN+rVV10 in VASP. The learned potential PET-MAD ranked its faces and endings, and with D3 chose the arrangement, and but for magnetic metals and some other magnets set the film's thinning and inner displacements and each slab's far face, which DFT holds as they are. r²SCAN+rVV10 in our DFT code (PAW, 480 eV, dipole correction) relaxed up to 6 Å on each side of the interface, and the same atoms of each slab alone, for up to three pairs of endings. The values are those of the pair with the highest work of separation less the cost of its two cuts, which is the potential's less what the bare slabs gain in DFT. Band edges are those of the unstrained bulk crystals in HSE06, plus any spin–orbit shift from r²SCAN in VASP, lined up by the atoms' potentials in each slab's middle, and followed to the interface along any field there.", "check_against_measurements": {"summary": "The valence offsets were compared with published measurements on 103 pairs, whatever face was measured, and the conduction offsets on 40, many of them derived from measured gaps. They were 0.91 and 0.93 eV off (root mean square). Half of the valence offsets were within 0.38 eV, but 19 missed by over 1 eV, and the worst by 3.9 eV. Sorted afterwards, those with a face that is said to be made neutral by a partly filled plane, or with a warning of a field, did no better than predicting no change, and those with a gap of over 6 eV were about 1.2 eV off. The work and the dipole are unchecked. About a fifth of the library was added after this comparison: most of its magnets, ordered alloys and semimetals, every crystal of over 24 atoms, and those with Pr, Nd or a noble gas.", "properties": {"valence offset": {"bar": "missed, with a mean error in a change of 0.92 eV, against a bar of 0.35 and 1.76 for predicting no change", "least_change_taken_as_resolved": "0.95 eV"}, "conduction offset": {"bar": "missed, with a mean error in a change of 0.70 eV, against a bar of 0.35 and 1.42 for predicting no change", "least_change_taken_as_resolved": "0.95 eV"}}}, "warnings": ["CdZnTe₂ is a small ordered cell, which stands for a crystal whose mixed atoms are usually disordered. Its gap and band edges may differ from a random one's by a few tenths of an eV.", "Nothing tests how far the two crystals would react in time, or whether this interface could be grown. Other faces, endings or oxygen contents can give very different values."], "substrate": {"formula": "CdZnTe2", "space_group": "P-4m2", "lattice_lengths_A": [4.431, 4.431, 6.381], "face": "(112)", "cells_in_the_ending": 1, "outer_planes_before_relaxing": "CdZnTe₂, CdZnTe₂ at 2.3 Å", "on_the_relaxed_bare_face": "each element's outermost atom lies at a depth of 0.0 Å for Te, 0.9 Å for Cd and 0.9 Å for Zn", "hse06_gap_eV": 1.53, "r2scan_rvv10_gap_without_spin_orbit_coupling_eV": 1.36, "spin_orbit_coupling_included": true, "bare_ionisation_energy_eV": 5.37, "bare_electron_affinity_eV": 3.84}, "film": {"formula": "MoTe2", "space_group": "P6_3/mmc", "lattice_lengths_A": [3.546, 3.546, 14.239], "face": "(0001)", "cells_in_the_ending": 1, "outer_planes_before_relaxing": "Te, Mo at 1.8 Å", "on_the_relaxed_bare_face": "each element's outermost atom lies at a depth of 0.0 Å for Te and 1.8 Å for Mo", "note": "The lattice lengths are the unstrained crystal's, and the bare levels the strained film's.", "hse06_gap_eV": 1.21, "r2scan_rvv10_gap_without_spin_orbit_coupling_eV": 0.9, "spin_orbit_coupling_included": true, "bare_ionisation_energy_eV": 5.18, "bare_electron_affinity_eV": 3.97}, "fit": "10 cells of MoTe₂(0001) on 2 of CdZnTe₂(112), with [1-100] along [1-10], in 112.1 Å² and 200 atoms; the film is strained by +2.0% and +0.9% in the plane and −1.1% along its normal", "values": {"valence_offset_eV": 0.17, "conduction_offset_eV": -0.16, "work_of_separation_J_per_m2": 0.22, "shortest_distance_across_A": 3.81, "interface_dipole_eV": -0.02, "alignment": "straddling (type I), with the lower conduction edge in MoTe₂ and the higher valence edge in MoTe₂"}, "standard_errors": {}, "definitions": {"valence_offset_eV": "The film's valence edge less the substrate's.", "conduction_offset_eV": "The film's conduction edge less the substrate's.", "work_of_separation_J_per_m2": "The energy to part the interface into two relaxed slabs, with the film still strained.", "shortest_distance_across_A": "The shortest distance between an atom of the substrate and one of the film.", "interface_dipole_eV": "How far joining raises the film's levels against the substrate's, from where a common vacuum level puts them."}, "search": ["the learned potential PET-MAD, with D3's dispersion, relaxed 32 placings, and has a work of separation of 0.25 J/m² for this one", "CdZnTe₂ ends, before relaxing and in one cell of its face, in CdZnTe₂, CdZnTe₂ at 2.3 Å", "MoTe₂ ends, before relaxing and in one cell of its face, in Te, Mo at 1.8 Å", "CdZnTe₂'s indices are on its ordered cell's axes, and its (112) is the (110) face of its parent zincblende"], "other_endings": [], "bonding": "shortest distance across 3.81 Å (Te–Te, the film's atom first); contacts within 1.17 times their covalent radii and 0.7 Å of both atoms' shortest: none", "structure": {"cell_A": [[6.266, 0.0, 0.0], [0.0, 17.885, 0.0], [0.0, 0.0, 61.44]], "symbols": "Te Cd Zn Te Te Cd Zn Te Te Cd Zn Te Te Cd Zn Te Te Cd Zn Te Te Cd Zn Te Te Cd Zn Te Te Cd Zn Te Te Cd Zn Te Te Cd Zn Te Te Cd Zn Te Te Cd Zn Te Te Cd Zn Te Te Cd Zn Te Te Cd Zn Te Te Cd Zn Te Te Cd Zn Te Te Cd Zn Te Te Cd Zn Te Te Cd Zn Te Te Mo Te Te Mo Te Te Mo Te Te Mo Te Te Mo Te Te Mo Te Te Mo Te Te Mo Te Te Mo Te Te Mo Te Te Mo Te Te Mo Te Te Mo Te Te Mo Te Te Mo Te Te Mo Te Te Mo Te Te Mo Te Te Mo Te Te Mo Te Te Mo Te Te Mo Te Te Mo Te Te Mo Te Te Mo Te Te Mo Te Te Mo Te Te Mo Te Te Mo Te Te Mo Te Te Mo Te Te Mo Te Te Mo Te Te Mo Te Te Mo Te Te Mo Te Te Mo Te Te Mo Te Te Mo Te Te Mo Te", "substrate_atoms": 80, "positions_from_the_learned_potential_A": [[1.54, 8.49, 6.52], [2.68, 1.92, 7.33], [2.69, 6.33, 7.37], [1.32, 4.25, 6.68], [4.73, 6.3, 8.96], [0.09, 8.62, 8.92], [0.02, 4.15, 8.96], [4.75, 2.0, 9.16], [1.56, 4.1, 11.15], [3.13, 6.42, 11.26], [3.13, 1.95, 11.26], [1.57, 8.75, 11.35], [4.7, 1.9, 13.4], [0.0, 4.23, 13.5], [0.0, 8.7, 13.5], [4.7, 6.56, 13.59], [1.57, 8.65, 15.64], [3.13, 2.03, 15.73], [3.13, 6.5, 15.73], [1.57, 4.36, 15.82], [4.7, 6.45, 17.87], [0.0, 8.78, 17.97], [0.0, 4.31, 17.97], [4.7, 2.17, 18.06], [1.57, 4.26, 20.11], [3.13, 6.59, 20.2], [3.13, 2.11, 20.2], [1.57, 8.92, 20.3], [4.66, 2.04, 22.37], [6.24, 4.36, 22.39], [6.25, 8.86, 22.4], [4.69, 6.71, 22.55], [1.58, 8.79, 24.54], [3.16, 2.15, 24.76], [3.13, 6.65, 24.7], [1.58, 4.5, 24.71], [4.43, 6.55, 26.99], [5.84, 17.8, 26.52], [5.83, 4.49, 26.32], [4.66, 2.34, 27.11], [1.54, 17.43, 6.52], [2.68, 10.87, 7.33], [2.69, 15.28, 7.37], [1.32, 13.19, 6.68], [4.73, 15.25, 8.96], [0.09, 17.56, 8.92], [0.02, 13.09, 8.96], [4.75, 10.94, 9.16], [1.56, 13.04, 11.15], [3.13, 15.37, 11.26], [3.13, 10.89, 11.26], [1.57, 17.7, 11.35], [4.7, 10.84, 13.4], [0.0, 13.17, 13.5], [0.0, 17.64, 13.5], [4.7, 15.5, 13.59], [1.57, 17.59, 15.64], [3.13, 10.98, 15.73], [3.13, 15.45, 15.73], [1.57, 13.31, 15.82], [4.7, 15.39, 17.87], [0.0, 17.72, 17.97], [0.0, 13.25, 17.97], [4.7, 11.11, 18.06], [1.57, 13.2, 20.11], [3.13, 15.53, 20.2], [3.13, 11.06, 20.2], [1.57, 17.86, 20.3], [4.67, 10.99, 22.36], [6.24, 13.32, 22.39], [6.26, 17.8, 22.42], [4.69, 15.66, 22.55], [1.56, 17.73, 24.58], [3.16, 11.11, 24.75], [3.13, 15.61, 24.71], [1.58, 13.44, 24.71], [4.45, 15.46, 26.97], [5.83, 8.86, 26.42], [5.84, 13.4, 26.32], [4.66, 11.25, 27.11], [5.19, 8.7, 54.92], [6.23, 6.91, 53.15], [5.18, 8.7, 51.37], [6.24, 6.91, 47.98], [5.2, 8.7, 46.2], [6.24, 6.91, 44.42], [5.19, 8.72, 40.93], [6.24, 6.93, 39.15], [5.19, 8.72, 37.37], [6.26, 6.95, 33.98], [5.21, 8.73, 32.2], [0.01, 6.94, 30.43], [5.19, 12.28, 54.92], [6.23, 10.49, 53.15], [5.18, 12.27, 51.37], [6.24, 10.49, 47.98], [5.2, 12.28, 46.2], [6.24, 10.49, 44.42], [5.19, 12.29, 40.93], [6.24, 10.51, 39.15], [5.19, 12.3, 37.37], [6.26, 10.52, 33.98], [5.2, 12.31, 32.2], [0.01, 10.52, 30.44], [2.05, 10.49, 54.92], [3.1, 8.7, 53.15], [2.05, 10.49, 51.37], [3.11, 8.7, 47.98], [2.06, 10.49, 46.2], [3.11, 8.7, 44.42], [2.06, 10.51, 40.93], [3.1, 8.72, 39.15], [2.06, 10.51, 37.37], [3.13, 8.73, 33.98], [2.08, 10.52, 32.21], [3.13, 8.73, 30.42], [5.19, 15.85, 54.92], [6.23, 14.07, 53.15], [5.18, 15.85, 51.37], [6.24, 14.07, 47.98], [5.2, 15.86, 46.2], [6.24, 14.07, 44.42], [5.19, 15.87, 40.93], [6.24, 14.08, 39.15], [5.19, 15.87, 37.37], [6.24, 14.1, 33.99], [5.2, 15.89, 32.2], [6.25, 14.09, 30.42], [2.05, 14.06, 54.92], [3.1, 12.28, 53.15], [2.05, 14.06, 51.37], [3.11, 12.28, 47.98], [2.06, 14.07, 46.2], [3.11, 12.28, 44.42], [2.06, 14.08, 40.93], [3.1, 12.29, 39.15], [2.06, 14.08, 37.37], [3.12, 12.31, 33.99], [2.06, 14.1, 32.22], [3.11, 12.32, 30.44], [5.19, 1.54, 54.92], [6.23, 17.64, 53.15], [5.18, 1.54, 51.37], [6.24, 17.64, 47.98], [5.2, 1.55, 46.2], [6.24, 17.65, 44.42], [5.19, 1.56, 40.93], [6.24, 17.66, 39.15], [5.19, 1.56, 37.37], [6.23, 17.68, 33.99], [5.2, 1.58, 32.2], [6.24, 17.67, 30.41], [2.05, 17.64, 54.92], [3.1, 15.85, 53.15], [2.05, 17.64, 51.37], [3.11, 15.85, 47.98], [2.06, 17.65, 46.2], [3.11, 15.86, 44.42], [2.06, 17.66, 40.93], [3.1, 15.87, 39.15], [2.06, 17.66, 37.37], [3.12, 15.89, 33.99], [2.05, 17.68, 32.22], [3.09, 15.89, 30.46], [5.19, 5.12, 54.92], [6.23, 3.33, 53.15], [5.18, 5.12, 51.37], [6.24, 3.33, 47.98], [5.2, 5.13, 46.2], [6.24, 3.34, 44.42], [5.19, 5.14, 40.93], [6.24, 3.35, 39.15], [5.19, 5.14, 37.37], [6.25, 3.37, 33.99], [5.21, 5.16, 32.2], [6.26, 3.37, 30.43], [2.05, 3.33, 54.92], [3.1, 1.55, 53.15], [2.05, 3.33, 51.37], [3.11, 1.55, 47.98], [2.06, 3.34, 46.2], [3.11, 1.55, 44.42], [2.06, 3.35, 40.93], [3.1, 1.56, 39.15], [2.06, 3.35, 37.37], [3.12, 1.58, 33.99], [2.07, 3.37, 32.22], [3.1, 1.57, 30.45], [2.05, 6.91, 54.92], [3.1, 5.12, 53.15], [2.05, 6.91, 51.37], [3.11, 5.12, 47.98], [2.06, 6.91, 46.2], [3.11, 5.13, 44.42], [2.06, 6.93, 40.93], [3.1, 5.14, 39.15], [2.06, 6.93, 37.37], [3.13, 5.16, 33.99], [2.08, 6.95, 32.2], [3.12, 5.14, 30.43]], "relaxed_positions_A": [[1.54, 8.49, 6.52], [2.68, 1.92, 7.33], [2.69, 6.33, 7.37], [1.32, 4.25, 6.68], [4.73, 6.3, 8.96], [0.09, 8.62, 8.92], [0.02, 4.15, 8.96], [4.75, 2.0, 9.16], [1.56, 4.1, 11.15], [3.13, 6.42, 11.26], [3.13, 1.95, 11.26], [1.57, 8.75, 11.35], [4.7, 1.9, 13.4], [0.0, 4.23, 13.5], [0.0, 8.7, 13.5], [4.7, 6.56, 13.59], [1.57, 8.65, 15.64], [3.13, 2.03, 15.73], [3.13, 6.5, 15.73], [1.57, 4.36, 15.82], [4.7, 6.45, 17.87], [0.0, 8.78, 17.97], [0.0, 4.31, 17.97], [4.7, 2.17, 18.06], [1.57, 4.26, 20.11], [3.13, 6.59, 20.2], [3.13, 2.11, 20.2], [1.57, 8.92, 20.3], [4.66, 2.04, 22.37], [6.24, 4.36, 22.4], [6.26, 8.86, 22.41], [4.7, 6.71, 22.53], [1.59, 8.79, 24.54], [3.16, 2.15, 24.77], [3.16, 6.65, 24.69], [1.6, 4.5, 24.69], [4.43, 6.55, 26.98], [5.84, 17.8, 26.51], [5.84, 4.49, 26.28], [4.67, 2.34, 27.11], [1.54, 17.43, 6.52], [2.68, 10.87, 7.33], [2.69, 15.28, 7.37], [1.32, 13.19, 6.68], [4.73, 15.25, 8.96], [0.09, 17.56, 8.92], [0.02, 13.09, 8.96], [4.75, 10.94, 9.16], [1.56, 13.04, 11.15], [3.13, 15.37, 11.26], [3.13, 10.89, 11.26], [1.57, 17.7, 11.35], [4.7, 10.84, 13.4], [0.0, 13.17, 13.5], [0.0, 17.64, 13.5], [4.7, 15.5, 13.59], [1.57, 17.59, 15.64], [3.13, 10.98, 15.73], [3.13, 15.45, 15.73], [1.57, 13.31, 15.82], [4.7, 15.39, 17.87], [0.0, 17.72, 17.97], [0.0, 13.25, 17.97], [4.7, 11.11, 18.06], [1.57, 13.2, 20.11], [3.13, 15.53, 20.2], [3.13, 11.06, 20.2], [1.57, 17.86, 20.3], [4.67, 10.99, 22.36], [6.24, 13.31, 22.4], [6.26, 17.81, 22.42], [4.7, 15.66, 22.53], [1.56, 17.73, 24.57], [3.17, 11.11, 24.76], [3.16, 15.61, 24.7], [1.6, 13.45, 24.69], [4.46, 15.46, 26.96], [5.84, 8.85, 26.41], [5.85, 13.39, 26.29], [4.67, 11.25, 27.11], [5.18, 8.71, 55.01], [6.23, 6.92, 53.24], [5.18, 8.71, 51.46], [6.24, 6.92, 48.07], [5.19, 8.71, 46.29], [6.24, 6.93, 44.51], [5.19, 8.73, 41.02], [6.23, 6.94, 39.24], [5.19, 8.73, 37.46], [6.26, 6.94, 34.01], [5.2, 8.73, 32.24], [0.01, 6.94, 30.47], [5.18, 12.29, 55.01], [6.23, 10.5, 53.24], [5.18, 12.28, 51.46], [6.24, 10.5, 48.07], [5.19, 12.29, 46.29], [6.24, 10.5, 44.51], [5.19, 12.31, 41.02], [6.23, 10.52, 39.24], [5.19, 12.31, 37.46], [6.25, 10.52, 34.01], [5.19, 12.31, 32.24], [0.01, 10.51, 30.49], [2.05, 10.5, 55.01], [3.1, 8.71, 53.24], [2.05, 10.5, 51.46], [3.11, 8.71, 48.07], [2.06, 10.5, 46.29], [3.11, 8.71, 44.51], [2.05, 10.52, 41.02], [3.1, 8.73, 39.24], [2.05, 10.52, 37.46], [3.13, 8.73, 34.03], [2.08, 10.52, 32.26], [3.12, 8.74, 30.46], [5.18, 15.86, 55.01], [6.23, 14.08, 53.24], [5.18, 15.86, 51.46], [6.24, 14.08, 48.07], [5.19, 15.87, 46.29], [6.24, 14.08, 44.51], [5.19, 15.88, 41.02], [6.23, 14.09, 39.24], [5.19, 15.88, 37.46], [6.22, 14.1, 34.02], [5.18, 15.88, 32.24], [6.25, 14.09, 30.47], [2.05, 14.07, 55.01], [3.1, 12.29, 53.24], [2.05, 14.07, 51.46], [3.11, 12.29, 48.07], [2.06, 14.08, 46.29], [3.11, 12.29, 44.51], [2.05, 14.09, 41.02], [3.1, 12.31, 39.24], [2.05, 14.1, 37.46], [3.12, 12.31, 34.03], [2.05, 14.1, 32.27], [3.09, 12.33, 30.48], [5.18, 1.55, 55.01], [6.23, 17.65, 53.24], [5.18, 1.55, 51.46], [6.24, 17.65, 48.07], [5.19, 1.56, 46.29], [6.24, 17.66, 44.51], [5.19, 1.57, 41.02], [6.23, 17.67, 39.24], [5.19, 1.58, 37.46], [6.21, 17.67, 34.03], [5.18, 1.58, 32.24], [6.24, 17.67, 30.47], [2.05, 17.65, 55.01], [3.1, 15.86, 53.24], [2.05, 17.65, 51.46], [3.11, 15.86, 48.07], [2.06, 17.66, 46.29], [3.11, 15.87, 44.51], [2.05, 17.67, 41.02], [3.1, 15.88, 39.24], [2.05, 17.67, 37.46], [3.11, 15.88, 34.04], [2.04, 17.68, 32.28], [3.07, 15.9, 30.51], [5.18, 5.13, 55.01], [6.23, 3.34, 53.24], [5.18, 5.13, 51.46], [6.24, 3.35, 48.07], [5.19, 5.14, 46.29], [6.24, 3.35, 44.51], [5.19, 5.15, 41.02], [6.23, 3.36, 39.24], [5.19, 5.15, 37.46], [6.23, 3.37, 34.02], [5.2, 5.16, 32.24], [6.26, 3.37, 30.48], [2.05, 3.34, 55.01], [3.1, 1.56, 53.24], [2.05, 3.34, 51.46], [3.11, 1.56, 48.07], [2.06, 3.35, 46.29], [3.11, 1.56, 44.51], [2.05, 3.36, 41.02], [3.1, 1.57, 39.24], [2.05, 3.36, 37.46], [3.11, 1.58, 34.04], [2.07, 3.36, 32.27], [3.08, 1.56, 30.5], [2.05, 6.92, 55.01], [3.1, 5.13, 53.24], [2.05, 6.92, 51.46], [3.11, 5.13, 48.07], [2.06, 6.93, 46.29], [3.11, 5.14, 44.51], [2.05, 6.94, 41.02], [3.1, 5.15, 39.24], [2.05, 6.94, 37.46], [3.12, 5.16, 34.03], [2.08, 6.94, 32.25], [3.11, 5.14, 30.48]], "largest_force_eV_per_A": 0.016}, "run_times": ["structure search with the learned potential PET-MAD and D3 (200 atoms): 210 s on 16 vCPUs (AMD EPYC).", "r²SCAN+rVV10 potentials and edges of a bulk crystal in our DFT code, 2 runs (4 to 6 atoms): 4 to 5 s each on 16 vCPUs (AMD EPYC).", "HSE06 band edges of a bulk crystal in our DFT code, 2 runs (4 to 6 atoms): 8 to 31 s each on 16 vCPUs (AMD EPYC, Intel Xeon).", "r²SCAN+rVV10 relaxation of a slab in our DFT code (200 atoms): 922 s on 60 vCPUs (Intel Xeon).", "r²SCAN+rVV10 single point of a slab in our DFT code (200 atoms): 376 s on 60 vCPUs (Intel Xeon).", "r²SCAN+rVV10 relaxation of a slab in our DFT code, 2 runs (80 to 120 atoms): 63 to 146 s each on 16 vCPUs (AMD EPYC, Intel Xeon).", "r²SCAN+rVV10 single point of a slab in our DFT code, 2 runs (80 to 120 atoms): 76 to 171 s each on 16 vCPUs (AMD EPYC, Intel Xeon)."]}